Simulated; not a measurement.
{"formula": "TlAsClF3", "space_group": "P-1", "property": "effective masses", "method": {"name": "r²SCAN without spin–orbit coupling or phonons, as the bare bands' conductivity masses, averaged over each edge's carriers at 300 K", "program": "The DFT code and BoltzTraP2 26.3.1", "known_error": "We have no test on bands as narrow as its holes', whose masses depend strongly on the functional, and whose real carriers often hop as small polarons, while in our tests the electrons' masses of 12 semiconductors were 8% off HSE06's."}, "notes": ["A carrier's mass is the harmonic mean over directions.", "The distance to the next band is the least at one k-point, among the states within 0.1 eV of the edge.", "Spin–orbit coupling on its heavy atoms can change the masses markedly.", "Coordinates of k are in the reciprocal axes of the conventional cell.", "The remaining notes are on the crystal's structure and ground state.", "Without spin–orbit coupling, the gap in r²SCAN of a halide of Tl or Pb is typically about 10% too narrow.", "With spin–orbit coupling a gap in r²SCAN is usually too narrow, so it needn't be nearer the real one than the gap without."], "values": {"electron_mass_mₑ": 0.91, "electron_masses_by_direction_mₑ": {"at 24° from [10−1]": 0.61, "at 3° from [111]": 0.93, "at 12° from [1−10]": 1.7}, "electron_density_of_states_mass_mₑ": 0.98, "effective_density_of_conduction_states_at_300_K_per_cm3": 2.4e+19, "conduction_bottom_at": "zone-boundary point k = (−0.5, 0.5, 0.5)", "distance_to_the_next_conduction_band_eV": 0.38, "hole_mass_mₑ": 3.7, "hole_masses_by_direction_mₑ": {"at 7° from [10−1]": 2.3, "at 33° from [1−10]": 4.8, "at 13° from the normal to the ac plane": 6.0}, "hole_density_of_states_mass_mₑ": 5.2, "effective_density_of_valence_states_at_300_K_per_cm3": 2.9e+20, "valence_top_at": "near k = (0.2, 0.27, 0.18)", "distance_to_the_next_valence_band_eV": 0.05}, "structure": {"cell": {"a": 4.559, "b": 7.63, "c": 8.404, "alpha": 112.19, "beta": 100.62, "gamma": 102.23}, "sites": [["Tl", "2i", 0.0497, 0.3417, 0.2162], ["As", "2i", 0.3489, 0.1565, 0.7125], ["Cl", "2i", 0.4112, 0.7477, 0.5696], ["F", "2i", 0.2439, 0.7816, 0.2058], ["F", "2i", 0.3022, 0.1247, 0.9047], ["F", "2i", 0.3714, 0.4105, 0.8098]], "relaxed_in": "r²SCAN", "starting_structure": "a guess, made by putting other elements into another crystal's structure, and relaxing or resizing it with learned potentials"}, "ground_state": {"method": "r²SCAN", "program": "dft", "energy_above_hull_meV_per_atom": 0, "magnetic_order": "none"}, "run_times": {"this_property": ["r²SCAN single point with band energies, 5 runs (12 atoms, 45 k-points): from 8 s (bands at 113 k-points) to 23 s (bands at 320 k-points) on 16 vCPUs (Intel Xeon), summing to 70 s.", "r²SCAN single point with band energies (12 atoms, 45 k-points, bands at 1 k-point): 13 s on 4 vCPUs (Intel Xeon).", "BoltzTraP2, band interpolation and Boltzmann transport (12 atoms, 5 bands, 626 irreducible k-points): 9 s on 4 vCPUs (Intel Xeon).", "Together these used 20 vCPU-minutes."]}}